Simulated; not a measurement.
{"formula": "CuIn5Se8", "space_group": "C2", "property": "effective masses", "method": {"name": "r²SCAN+rVV10 without spin–orbit coupling or phonons, as the bare bands' conductivity masses, averaged over each edge's carriers at 300 K", "program": "The DFT code and BoltzTraP2 26.3.1"}, "notes": ["A carrier's mass is the harmonic mean over directions.", "The distance to the next band is the least at one k-point, among the states within 0.1 eV of the edge.", "The remaining notes are on the crystal's structure and ground state.", "r²SCAN+rVV10 puts Cu's and Ag's filled d levels too high, so such a compound's gap is typically 0.6 to 1.1 eV too narrow, and can close."], "caution": "Some of these results are doubtful; see the notes after them.", "structure": {"cell": {"a": 8.155, "b": 11.553, "c": 8.146, "beta": 90.07}, "sites": [["Cu", "2a", 0, 0, 0], ["In", "2a", 0, 0.4875, 0], ["In", "2b", 0, 0.0085, 0.5], ["In", "2b", 0, 0.4973, 0.5], ["In", "4c", 0.239, 0.2478, 0.2379], ["Se", "4c", 0.0221, 0.6352, 0.2479], ["Se", "4c", 0.0255, 0.1273, 0.7659], ["Se", "4c", 0.2325, 0.8712, 0.0234], ["Se", "4c", 0.2473, 0.8607, 0.4779]], "relaxed_in": "r²SCAN+rVV10", "starting_structure": "a guess, made by putting other elements into another crystal's structure, and relaxing or resizing it with learned potentials"}, "values": {"electron_mass_mₑ": 0.12, "electron_masses_by_direction_mₑ": {"at 19° from the normal to the bc plane": 0.11, "at 19° from c": 0.12, "along b": 0.15}, "electron_density_of_states_mass_mₑ": 0.11, "effective_density_of_conduction_states_at_300_K_per_cm3": 9.7e+17, "conduction_bottom_at": "Γ", "distance_to_the_next_conduction_band_eV": 0.91, "hole_mass_mₑ": 0.88, "hole_masses_by_direction_mₑ": {"along a": 0.4, "along b": 1.4, "along c": 6.1}, "hole_density_of_states_mass_mₑ": 1.8, "effective_density_of_valence_states_at_300_K_per_cm3": 6e+19, "valence_top_at": "Γ", "distance_to_the_next_valence_band_eV": 0.03}, "ground_state": {"method": "r²SCAN+rVV10", "program": "dft", "energy_above_hull_meV_per_atom": 0, "magnetic_order": "none"}, "notes_on_the_results": {"notes": ["The gap of these bands, 0.39 eV, is well under HSE06's with spin–orbit coupling, 1.03, so a light band's mass is probably too light."], "on_the_method": {"known_error": "These bands' gap is far from HSE06's, which our tests don't cover, and a light band's mass can then be off by a factor of two or more."}}, "run_times": {"this_property": ["r²SCAN+rVV10 single point with band energies, 6 runs (14 atoms, 60 k-points): from 19 s (bands at 44 k-points) to 80 s (bands at 320 k-points) on 16 vCPUs (AMD EPYC), summing to 5.4 min.", "BoltzTraP2, band interpolation and Boltzmann transport (14 atoms, 4 bands, 812 irreducible k-points): 18 s on 4 vCPUs (Intel Xeon).", "Together these used 87 vCPU-minutes."]}}